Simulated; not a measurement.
{"material": "P4₂/mnm Bi₂MgO₆(100) on Fd-3m C(100)", "family": "junctions of semiconductors and insulators", "design": {"substrate": "C", "film": "Bi2MgO6", "fit": 1}, "method": "One abrupt interface between two stoichiometric slabs in vacuum, at 0 K, with the film strained to the substrate. Indices are on the axes of each space group's standard setting. Each crystal was relaxed beforehand in r²SCAN+rVV10 in VASP. The learned potential PET-MAD ranked its faces and endings, and with D3 chose the arrangement, and but for magnetic metals and some other magnets set the film's thinning and inner displacements and each slab's far face, which DFT holds as they are. r²SCAN+rVV10 in our DFT code (PAW, 480 eV, dipole correction) relaxed up to 6 Å on each side of the interface, and the same atoms of each slab alone, for up to three pairs of endings. The values are those of the pair with the highest work of separation less the cost of its two cuts, which is the potential's. A further search with PET-MAD and D3 then tried the film's other turns and mirror images, with the endings that had ranked first. The best placing of each was relaxed in the same way. They're ranked against single points of the first search's leading pair on that build. Another orientation is ranked by its joined cell's energy, as far as that holds with and without the change in the bare film's. A lead of under 0.05 J/m² counts as a tie, or under 0.2 where a cell has rearranged. Band edges are those of the unstrained bulk crystals in HSE06, plus any spin–orbit shift, lined up by the atoms' potentials in each slab's middle, and followed to the interface along any field there. The spin–orbit shifts of Bi₂MgO₆ are HSE06's own, on that build. They're how far the whole zone's edges move, against the mean potential, when the coupling is turned on.", "check_against_measurements": {"summary": "The valence offsets were compared with published measurements on 103 pairs, whatever face was measured, and the conduction offsets on 40, many of them derived from measured gaps. They were 0.91 and 0.93 eV off (root mean square). Half of the valence offsets were within 0.38 eV, but 19 missed by over 1 eV, and the worst by 3.9 eV. Sorted afterwards, those with a face that is said to be made neutral by a partly filled plane, or with a warning of a field, did no better than predicting no change, and those with a gap of over 6 eV were about 1.2 eV off. The work and the dipole are unchecked. About a fifth of the library was added after this comparison: most of its magnets, ordered alloys and semimetals, every crystal of over 24 atoms, and those with Pr, Nd or a noble gas.", "properties": {"valence offset": {"bar": "missed, with a mean error in a change of 0.92 eV, against a bar of 0.35 and 1.76 for predicting no change", "least_change_taken_as_resolved": "0.95 eV"}, "conduction offset": {"bar": "missed, with a mean error in a change of 0.70 eV, against a bar of 0.35 and 1.42 for predicting no change", "least_change_taken_as_resolved": "0.95 eV"}}}, "known_limit": "Our DFT code often warns that a k-mesh, which is shifted off Γ, lacks the crystal's symmetry. For 107 bulk crystals with that warning, the HSE06 gaps were within 0.1 eV of VASP's. Its effect on the slabs is untested.", "warnings": ["Nothing tests how far the two crystals would react in time, or whether this interface could be grown. Other faces, endings or oxygen contents can give very different values."], "caution": "Some of these results are doubtful; see the notes after them.", "substrate": {"formula": "C", "space_group": "Fd-3m", "lattice_lengths_A": [3.559, 3.559, 3.559], "face": "(100)", "cells_in_the_ending": 1, "outer_planes_before_relaxing": "C, C at 0.9 Å, C at 1.8 Å, C at 2.7 Å", "hse06_gap_eV": 5.3, "r2scan_rvv10_gap_without_spin_orbit_coupling_eV": 4.34, "spin_orbit_coupling_included": false, "bare_ionisation_energy_eV": 6.67, "bare_electron_affinity_eV": 1.37}, "film": {"formula": "Bi2MgO6", "space_group": "P4_2/mnm", "lattice_lengths_A": [4.826, 4.826, 9.764], "face": "(100)", "cells_in_the_ending": 1, "outer_planes_before_relaxing": "O, O₂ at 0.5 Å, Bi₂Mg at 1.5 Å, O₃ at 2.4 Å (the cut goes through a plane of O₃, and leaves it partly filled, with O)", "on_the_relaxed_bare_face": "each element's outermost atom lies at a depth of 0.0 Å for O, 1.1 Å for Bi and 2.2 Å for Mg", "note": "The lattice lengths are the unstrained crystal's, and the bare levels the strained film's.", "hse06_gap_eV": 1.1, "r2scan_rvv10_gap_without_spin_orbit_coupling_eV": 0.1, "spin_orbit_coupling_included": true, "bare_ionisation_energy_eV": null, "bare_electron_affinity_eV": null}, "fit": "1 cell of Bi₂MgO₆(100) on 8 of C(100), with [010] along [011], in 50.7 Å² and 234 atoms; the film is strained by +4.3% and +3.1% in the plane and −4.3% along its normal", "values": {"valence_offset_eV": -0.16, "conduction_offset_eV": -4.37, "work_of_separation_J_per_m2": 3.09, "shortest_distance_across_A": 1.33, "interface_dipole_eV": null, "alignment": "staggered (type II), with the lower conduction edge in Bi₂MgO₆ and the higher valence edge in C"}, "standard_errors": {}, "definitions": {"valence_offset_eV": "The film's valence edge less the substrate's.", "conduction_offset_eV": "The film's conduction edge less the substrate's.", "work_of_separation_J_per_m2": "The energy to part the interface into two relaxed slabs, with the film still strained.", "shortest_distance_across_A": "The shortest distance between an atom of the substrate and one of the film.", "interface_dipole_eV": "How far joining raises the film's levels against the substrate's, from where a common vacuum level puts them."}, "search": ["the learned potential PET-MAD, with D3's dispersion, relaxed 32 placings of 2 pairs of endings in its first search and 32 more in its further one, and has a work of separation of 2.88 J/m² for the reported placing", "C ends, before relaxing and in one cell of its face, in C, C at 0.9 Å, C at 1.8 Å, C at 2.7 Å", "Bi₂MgO₆ ends, before relaxing and in one cell of its face, in O, O₂ at 0.5 Å, Bi₂Mg at 1.5 Å, O₃ at 2.4 Å (the cut goes through a plane of O₃, and leaves it partly filled, with O)", "the far face of C, away from the interface, is capped with hydrogen, which the count of atoms includes"], "other_endings": null, "bonding": "shortest distance across 1.33 Å (O–C, the film's atom first); contacts within 1.17 times their covalent radii and 0.7 Å of both atoms' shortest: O–C 9.9 per nm² at 1.33–1.54 Å, Bi–C 2.0 per nm² at 2.55 Å", "structure": {"cell_A": [[5.033, 0.0, 0.0], [0.0, 10.066, 0.0], [0.0, 0.0, 53.76]], "symbols": "C C C C C C C C C C C C C C C C H H C C C C C C C C C C C C C C C C H H C C C C C C C C C C C C C C C C H H C C C C C C C C C C C C C C C C H H C C C C C C C C C C C C C C C C H H C C C C C C C C C C C C C C C C H H C C C C C C C C C C C C C C C C H H C C C C C C C C C C C C C C C C H H O O O Bi Bi Mg O O O O O O Bi Bi Mg O O O O O O Bi Bi Mg O O O O O O Bi Bi Mg O O O O O O Bi Bi Mg O O O O O O Bi Bi Mg O O O O O O Bi Bi Mg O O O O O O Bi Bi Mg O O O O O O Bi Bi Mg O O O O O O Bi Bi Mg O O O", "substrate_atoms": 144, "positions_from_the_learned_potential_A": [[0.15, 1.26, 8.43], [5.03, 0.0, 9.27], [1.26, 0.0, 10.17], [1.26, 1.26, 11.05], [5.03, 1.26, 11.94], [0.0, 0.0, 12.82], [1.26, 0.0, 13.71], [1.26, 1.26, 14.6], [0.0, 1.26, 15.49], [0.0, 0.0, 16.38], [1.26, 0.0, 17.27], [1.27, 1.26, 18.16], [5.03, 1.28, 19.01], [5.03, 0.01, 19.82], [1.16, 0.01, 20.85], [0.69, 1.28, 21.54], [4.79, 1.26, 7.41], [1.15, 1.26, 8.18], [0.15, 3.78, 8.43], [5.03, 2.52, 9.27], [1.26, 2.52, 10.17], [1.26, 3.77, 11.05], [5.03, 3.77, 11.94], [0.0, 2.52, 12.82], [1.26, 2.52, 13.71], [1.26, 3.77, 14.6], [0.0, 3.77, 15.49], [0.0, 2.52, 16.38], [1.26, 2.52, 17.27], [1.27, 3.78, 18.16], [0.0, 3.8, 19.03], [5.03, 2.61, 19.9], [1.24, 2.54, 20.85], [1.7, 3.76, 21.62], [4.79, 3.78, 7.41], [1.15, 3.77, 8.18], [0.15, 6.29, 8.43], [5.03, 5.03, 9.27], [1.26, 5.03, 10.17], [1.26, 6.29, 11.05], [5.03, 6.29, 11.94], [0.0, 5.03, 12.82], [1.26, 5.03, 13.71], [1.26, 6.29, 14.6], [0.0, 6.29, 15.49], [0.0, 5.03, 16.38], [1.26, 5.03, 17.27], [1.25, 6.29, 18.16], [0.0, 6.26, 19.04], [5.03, 5.01, 19.97], [1.29, 5.02, 20.86], [1.23, 6.29, 21.71], [4.79, 6.29, 7.41], [1.15, 6.29, 8.18], [0.15, 8.81, 8.43], [5.03, 7.55, 9.27], [1.26, 7.55, 10.17], [1.26, 8.81, 11.05], [5.03, 8.81, 11.94], [0.0, 7.55, 12.82], [1.26, 7.55, 13.71], [1.26, 8.81, 14.6], [0.0, 8.81, 15.49], [0.0, 7.55, 16.38], [1.26, 7.55, 17.27], [1.26, 8.8, 18.16], [5.02, 8.79, 19.01], [5.03, 7.48, 19.88], [1.2, 7.54, 20.84], [0.69, 8.8, 21.53], [4.79, 8.81, 7.41], [1.15, 8.8, 8.18], [2.66, 1.26, 8.43], [2.51, 0.0, 9.27], [3.77, 0.0, 10.17], [3.78, 1.26, 11.05], [2.52, 1.26, 11.94], [2.52, 0.0, 12.82], [3.77, 0.0, 13.71], [3.77, 1.26, 14.6], [2.52, 1.26, 15.49], [2.52, 0.0, 16.38], [3.77, 0.0, 17.27], [3.77, 1.26, 18.15], [2.52, 1.24, 19.07], [2.51, 10.07, 20.04], [3.86, 0.0, 20.87], [4.33, 1.28, 21.53], [2.27, 1.26, 7.41], [3.67, 1.26, 8.18], [2.66, 3.78, 8.43], [2.51, 2.52, 9.27], [3.77, 2.52, 10.17], [3.78, 3.77, 11.05], [2.52, 3.77, 11.94], [2.52, 2.52, 12.82], [3.77, 2.52, 13.71], [3.77, 3.77, 14.6], [2.52, 3.77, 15.49], [2.52, 2.52, 16.38], [3.77, 2.52, 17.27], [3.78, 3.78, 18.16], [2.52, 3.77, 19.06], [2.52, 2.44, 19.95], [3.78, 2.52, 20.83], [3.39, 3.76, 21.7], [2.27, 3.78, 7.41], [3.67, 3.77, 8.18], [2.66, 6.29, 8.43], [2.51, 5.03, 9.27], [3.77, 5.03, 10.17], [3.78, 6.29, 11.05], [2.52, 6.29, 11.94], [2.52, 5.03, 12.82], [3.77, 5.03, 13.71], [3.77, 6.29, 14.6], [2.52, 6.29, 15.49], [2.52, 5.03, 16.38], [3.77, 5.03, 17.27], [3.78, 6.29, 18.16], [2.51, 6.31, 19.05], [2.52, 5.07, 19.92], [3.73, 5.04, 20.84], [3.81, 6.29, 21.71], [2.27, 6.29, 7.41], [3.67, 6.29, 8.18], [2.66, 8.81, 8.43], [2.51, 7.55, 9.27], [3.77, 7.55, 10.17], [3.78, 8.81, 11.05], [2.52, 8.81, 11.94], [2.52, 7.55, 12.82], [3.77, 7.55, 13.71], [3.77, 8.81, 14.6], [2.52, 8.81, 15.49], [2.52, 7.55, 16.38], [3.77, 7.55, 17.27], [3.76, 8.8, 18.16], [2.51, 8.81, 19.09], [2.51, 7.58, 20.0], [3.82, 7.54, 20.86], [4.33, 8.8, 21.54], [2.27, 8.81, 7.41], [3.67, 8.8, 8.18], [0.23, 0.13, 46.35], [0.39, 7.0, 46.15], [4.73, 1.29, 46.11], [4.62, 5.19, 45.2], [4.57, 8.46, 44.98], [4.24, 1.74, 44.09], [3.41, 3.49, 44.2], [3.39, 10.04, 44.16], [3.53, 6.77, 44.22], [1.07, 1.73, 43.57], [1.06, 8.49, 43.58], [1.05, 5.14, 43.68], [2.0, 0.05, 42.59], [2.0, 3.5, 42.7], [2.03, 6.78, 42.72], [2.95, 5.13, 41.77], [2.98, 8.44, 41.79], [3.19, 1.75, 41.99], [0.43, 6.78, 41.33], [0.42, 0.08, 41.26], [0.44, 3.41, 41.31], [4.53, 5.1, 40.35], [4.53, 8.44, 40.34], [4.53, 1.74, 40.34], [3.59, 3.42, 39.44], [3.59, 0.05, 39.44], [3.57, 6.77, 39.4], [1.06, 1.74, 38.98], [1.07, 8.46, 38.94], [1.07, 5.08, 38.94], [2.01, 0.07, 38.03], [2.01, 3.4, 38.04], [2.01, 6.77, 38.03], [2.96, 5.08, 37.13], [2.96, 8.46, 37.13], [2.97, 1.74, 37.09], [0.45, 6.77, 36.67], [0.44, 0.05, 36.63], [0.44, 3.42, 36.62], [4.53, 5.1, 35.72], [4.53, 8.44, 35.72], [4.53, 1.74, 35.72], [3.59, 3.42, 34.82], [3.59, 0.05, 34.82], [3.57, 6.77, 34.78], [1.06, 1.74, 34.36], [1.07, 8.46, 34.32], [1.07, 5.08, 34.32], [2.01, 0.07, 33.41], [2.01, 3.4, 33.42], [2.01, 6.77, 33.41], [2.96, 5.08, 32.51], [2.96, 8.46, 32.51], [2.97, 1.74, 32.47], [0.45, 6.77, 32.05], [0.44, 0.05, 32.01], [0.44, 3.42, 32.0], [4.53, 5.1, 31.1], [4.53, 8.44, 31.1], [4.53, 1.74, 31.1], [3.59, 3.42, 30.2], [3.59, 0.05, 30.2], [3.57, 6.77, 30.16], [1.06, 1.74, 29.74], [1.07, 8.46, 29.7], [1.07, 5.08, 29.69], [2.01, 0.07, 28.79], [2.01, 3.4, 28.79], [2.01, 6.77, 28.79], [2.92, 5.13, 27.85], [2.91, 8.43, 27.8], [2.94, 1.72, 27.79], [0.59, 6.77, 27.23], [0.46, 0.08, 27.32], [0.47, 3.4, 27.31], [4.5, 5.06, 26.51], [4.55, 8.47, 26.51], [4.52, 1.74, 26.46], [3.51, 3.43, 25.55], [3.65, 0.03, 25.44], [3.68, 6.79, 25.43], [1.09, 1.67, 24.96], [1.02, 8.49, 24.93], [1.01, 5.09, 25.01], [2.05, 0.02, 24.1], [1.93, 3.46, 24.12], [1.88, 6.77, 24.78], [2.46, 6.35, 22.56], [3.86, 3.74, 22.95], [5.02, 6.27, 22.53]], "relaxed_positions_A": [[0.15, 1.26, 8.43], [5.03, 0.0, 9.27], [1.26, 0.0, 10.17], [1.26, 1.26, 11.05], [5.03, 1.26, 11.94], [0.0, 0.0, 12.82], [1.26, 0.0, 13.71], [1.26, 1.26, 14.6], [0.0, 1.26, 15.49], [0.0, 0.0, 16.38], [1.26, 0.0, 17.27], [1.26, 1.26, 18.16], [5.03, 1.28, 19.02], [5.03, 0.01, 19.82], [1.16, -0.0, 20.86], [0.69, 1.27, 21.56], [4.79, 1.26, 7.41], [1.15, 1.26, 8.18], [0.15, 3.78, 8.43], [5.03, 2.52, 9.27], [1.26, 2.52, 10.17], [1.26, 3.77, 11.05], [5.03, 3.77, 11.94], [0.0, 2.52, 12.82], [1.26, 2.52, 13.71], [1.26, 3.77, 14.6], [0.0, 3.77, 15.49], [0.0, 2.52, 16.38], [1.26, 2.52, 17.27], [1.26, 3.78, 18.16], [-0.0, 3.8, 19.04], [5.03, 2.6, 19.92], [1.24, 2.53, 20.88], [1.69, 3.76, 21.64], [4.79, 3.78, 7.41], [1.15, 3.77, 8.18], [0.15, 6.29, 8.43], [5.03, 5.03, 9.27], [1.26, 5.03, 10.17], [1.26, 6.29, 11.05], [5.03, 6.29, 11.94], [0.0, 5.03, 12.82], [1.26, 5.03, 13.71], [1.26, 6.29, 14.6], [0.0, 6.29, 15.49], [0.0, 5.03, 16.38], [1.26, 5.03, 17.27], [1.26, 6.29, 18.16], [0.0, 6.26, 19.04], [5.03, 5.01, 19.98], [1.29, 5.01, 20.87], [1.24, 6.29, 21.71], [4.79, 6.29, 7.41], [1.15, 6.29, 8.18], [0.15, 8.81, 8.43], [5.03, 7.55, 9.27], [1.26, 7.55, 10.17], [1.26, 8.81, 11.05], [5.03, 8.81, 11.94], [0.0, 7.55, 12.82], [1.26, 7.55, 13.71], [1.26, 8.81, 14.6], [0.0, 8.81, 15.49], [0.0, 7.55, 16.38], [1.26, 7.55, 17.27], [1.26, 8.8, 18.16], [5.03, 8.79, 19.01], [5.03, 7.48, 19.88], [1.21, 7.54, 20.86], [0.7, 8.8, 21.55], [4.79, 8.81, 7.41], [1.15, 8.8, 8.18], [2.66, 1.26, 8.43], [2.51, 0.0, 9.27], [3.77, 0.0, 10.17], [3.78, 1.26, 11.05], [2.52, 1.26, 11.94], [2.52, 0.0, 12.82], [3.77, 0.0, 13.71], [3.77, 1.26, 14.6], [2.52, 1.26, 15.49], [2.52, 0.0, 16.38], [3.77, 0.0, 17.27], [3.77, 1.26, 18.16], [2.51, 1.24, 19.08], [2.52, 10.06, 20.05], [3.87, 0.0, 20.86], [4.33, 1.28, 21.54], [2.27, 1.26, 7.41], [3.67, 1.26, 8.18], [2.66, 3.78, 8.43], [2.51, 2.52, 9.27], [3.77, 2.52, 10.17], [3.78, 3.77, 11.05], [2.52, 3.77, 11.94], [2.52, 2.52, 12.82], [3.77, 2.52, 13.71], [3.77, 3.77, 14.6], [2.52, 3.77, 15.49], [2.52, 2.52, 16.38], [3.77, 2.52, 17.27], [3.77, 3.78, 18.16], [2.52, 3.77, 19.06], [2.52, 2.45, 19.97], [3.78, 2.53, 20.85], [3.4, 3.76, 21.71], [2.27, 3.78, 7.41], [3.67, 3.77, 8.18], [2.66, 6.29, 8.43], [2.51, 5.03, 9.27], [3.77, 5.03, 10.17], [3.78, 6.29, 11.05], [2.52, 6.29, 11.94], [2.52, 5.03, 12.82], [3.77, 5.03, 13.71], [3.77, 6.29, 14.6], [2.52, 6.29, 15.49], [2.52, 5.03, 16.38], [3.77, 5.03, 17.27], [3.77, 6.29, 18.16], [2.51, 6.3, 19.06], [2.52, 5.06, 19.93], [3.74, 5.03, 20.86], [3.8, 6.28, 21.72], [2.27, 6.29, 7.41], [3.67, 6.29, 8.18], [2.66, 8.81, 8.43], [2.51, 7.55, 9.27], [3.77, 7.55, 10.17], [3.78, 8.81, 11.05], [2.52, 8.81, 11.94], [2.52, 7.55, 12.82], [3.77, 7.55, 13.71], [3.77, 8.81, 14.6], [2.52, 8.81, 15.49], [2.52, 7.55, 16.38], [3.77, 7.55, 17.27], [3.77, 8.8, 18.16], [2.52, 8.81, 19.1], [2.52, 7.58, 20.01], [3.82, 7.53, 20.86], [4.33, 8.8, 21.54], [2.27, 8.81, 7.41], [3.67, 8.8, 8.18], [0.21, 0.16, 46.48], [0.38, 7.04, 46.28], [4.72, 1.33, 46.24], [4.6, 5.23, 45.34], [4.56, 8.49, 45.12], [4.22, 1.78, 44.22], [3.39, 3.53, 44.34], [3.38, 10.08, 44.3], [3.52, 6.81, 44.35], [1.06, 1.77, 43.71], [1.05, 8.52, 43.72], [1.04, 5.18, 43.81], [1.99, 0.09, 42.72], [1.98, 3.54, 42.83], [2.01, 6.81, 42.85], [2.94, 5.17, 41.9], [2.97, 8.48, 41.92], [3.18, 1.78, 42.13], [0.41, 6.81, 41.47], [0.41, 0.12, 41.39], [0.43, 3.45, 41.44], [4.52, 5.14, 40.48], [4.52, 8.48, 40.48], [4.52, 1.77, 40.48], [3.57, 3.46, 39.58], [3.57, 0.09, 39.57], [3.56, 6.8, 39.54], [1.05, 1.77, 39.11], [1.06, 8.49, 39.07], [1.05, 5.12, 39.07], [2.0, 0.1, 38.17], [2.0, 3.44, 38.17], [2.0, 6.81, 38.17], [2.95, 5.12, 37.26], [2.95, 8.49, 37.27], [2.96, 1.77, 37.23], [0.44, 6.81, 36.8], [0.43, 0.09, 36.76], [0.43, 3.46, 36.76], [4.52, 5.14, 35.86], [4.52, 8.48, 35.86], [4.52, 1.77, 35.86], [3.57, 3.46, 34.96], [3.57, 0.09, 34.95], [3.56, 6.8, 34.91], [1.05, 1.77, 34.49], [1.06, 8.49, 34.45], [1.05, 5.12, 34.45], [2.0, 0.1, 33.55], [2.0, 3.44, 33.55], [2.0, 6.81, 33.55], [2.95, 5.12, 32.64], [2.95, 8.49, 32.65], [2.96, 1.77, 32.61], [0.44, 6.81, 32.18], [0.43, 0.09, 32.14], [0.43, 3.46, 32.14], [4.52, 5.14, 31.24], [4.52, 8.48, 31.24], [4.52, 1.77, 31.24], [3.57, 3.46, 30.34], [3.57, 0.09, 30.33], [3.56, 6.8, 30.29], [1.05, 1.77, 29.87], [1.06, 8.49, 29.83], [1.05, 5.12, 29.83], [2.0, 0.1, 28.93], [2.0, 3.44, 28.93], [2.0, 6.81, 28.93], [2.9, 5.16, 27.95], [2.9, 8.47, 27.93], [2.94, 1.75, 27.94], [0.66, 6.83, 27.29], [0.45, 0.14, 27.47], [0.47, 3.39, 27.45], [4.5, 5.04, 26.6], [4.52, 8.56, 26.63], [4.51, 1.77, 26.55], [3.5, 3.43, 25.64], [3.61, 0.09, 25.57], [3.69, 6.86, 25.6], [1.05, 1.68, 24.99], [1.02, 8.54, 25.08], [1.03, 5.1, 25.1], [2.05, 0.02, 24.18], [1.95, 3.49, 24.17], [1.78, 6.82, 25.54], [2.5, 6.33, 22.55], [3.87, 3.71, 22.96], [5.04, 6.25, 22.54]], "largest_force_eV_per_A": 0.234}, "notes_on_the_results": {"warnings": ["Alone, the slab of C has states deep in its gap, as a face that isn't fully reconstructed does. Its bare levels, the dipole and the work may therefore be far from a real surface's, and so may the line-up where the crystals hardly bond.", "In the slab of Bi₂MgO₆, the elements' potentials have shifted from the bulk's by amounts that differ by 0.30 eV, and their mean places its edges.", "Alone, the slab of Bi₂MgO₆ has states deep in its gap, as a face that isn't fully reconstructed does. Its bare levels, the dipole and the work may therefore be far from a real surface's, and so may the line-up where the crystals hardly bond.", "The joined cell has rearranged, moving an atom of O in Bi₂MgO₆ by 2.8 Å, and another search could end elsewhere.", "The crystals have begun to react or mix, and the values include that. These atoms have lost at least half of their shortest bonds to their own crystal, and are bonded to the other: 1 O of Bi₂MgO₆ (from Mg to C) and 2 O of Bi₂MgO₆ (from Bi to C).", "Alone, the slab of Bi₂MgO₆ has rearranged, moving an atom of O by 2.9 Å. Its bare levels are that slab's, and the work is measured against it.", "The comparison with measurements had no search of the whole zone, and took every spin–orbit shift from r²SCAN, so it doesn't test how the edges of Bi₂MgO₆ are found here."], "why_null": "Values of other_endings, bare_ionisation_energy_eV, bare_electron_affinity_eV and interface_dipole_eV that aren't known to be sound are left out."}, "run_times": ["structure search with the learned potential PET-MAD and D3 (234 atoms): 895 s on 16 vCPUs (AMD EPYC).", "r²SCAN+rVV10 potentials and edges of a bulk crystal in our DFT code, 2 runs (2 to 18 atoms): 6 to 7 s each on 16 vCPUs (AMD EPYC).", "HSE06 band edges of a bulk crystal in our DFT code, 2 runs (2 to 18 atoms): 4 to 12 s each on 16 vCPUs (AMD EPYC).", "r²SCAN+rVV10 relaxation of a slab in our DFT code, 5 runs (90 to 234 atoms): 108 to 2,198 s each on 16 vCPUs (AMD EPYC, Intel Xeon).", "r²SCAN+rVV10 single point of a slab in our DFT code, 5 runs (90 to 234 atoms): 23 to 162 s each on 16 vCPUs (AMD EPYC, Intel Xeon).", "structure search with the learned potential PET-MAD and D3 (234 atoms): 1,148 s on 16 vCPUs (AMD EPYC).", "r²SCAN+rVV10 single point of a slab in our DFT code, 2 runs (234 atoms): 128 to 144 s each on 16 vCPUs (AMD EPYC).", "r²SCAN+rVV10 single point of a slab in our DFT code, 4 runs (90 to 144 atoms): 32 to 75 s each on 8 vCPUs (AMD EPYC).", "potentials and band edges of a bulk crystal in our DFT code, in r²SCAN+rVV10, 2 runs (2 to 18 atoms): 4 to 8 s each on 16 vCPUs (Intel Xeon).", "r²SCAN+rVV10 relaxation of a slab in our DFT code (234 atoms): 3,153 s on 32 vCPUs (Intel Xeon).", "r²SCAN+rVV10 relaxation of a slab in our DFT code, 2 runs (90 to 144 atoms): 104 to 166 s each on 16 vCPUs (AMD EPYC).", "HSE06 band edges of C, at listed points and over the zone, in our DFT code (2 atoms): 6 s on 16 vCPUs (AMD EPYC).", "HSE06 band edges of Bi₂MgO₆, at listed points and over the zone, in our DFT code (18 atoms): 12 s on 16 vCPUs (AMD EPYC).", "HSE06 band edges of Bi₂MgO₆ over the zone, without and with spin–orbit coupling, each started from r²SCAN, in our DFT code (18 atoms): 126 s on 16 vCPUs (Intel Xeon)."]}